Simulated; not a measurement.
{"formula": "Y2MgIrO6", "space_group": "P2_1/c", "property": "Bader charges", "method": {"name": "r²SCAN, with Bader's analysis of the density", "program": "our DFT code", "known_error": "In our tests on over 100 crystals, our DFT code's and VASP's mean charges of an element differed by 0.01 e in the median, and by about 0.3 e at most, in perchlorates, where our DFT code's match a calculation with all the electrons."}, "notes": ["A Bader charge is not an oxidation state: in a salt it's usually smaller, and in an alloy it also counts how the atoms share the space.", "Our own script averages the atoms' charges, and gives any maximum of the density on a bond between two like atoms of a non-metal or metalloid to those atoms.", "The values leave out spin–orbit coupling.", "The remaining notes are on the crystal's structure and ground state.", "The ground state's band edges weren't searched for again with spin–orbit coupling, so its gap with that may be too wide. The ground state's two gaps alone don't show whether spin–orbit coupling has inverted the bands.", "The magnetic orders were compared without spin–orbit coupling, which is strong on Ir, and can change which is lowest.", "r²SCAN can choose the wrong magnetic order, or give one to a crystal that really has none."], "caution": "The crystal's structure or ground state is in some doubt; see the notes after the results.", "structure": {"cell": {"a": 5.299, "b": 5.675, "c": 9.278, "beta": 124.97}, "sites": [["Y", "4e", 0.2726, 0.0747, 0.7473], ["Mg", "2a", 0, 0, 0], ["Ir", "2d", 0.5, 0, 0.5], ["O", "4e", 0.1337, 0.0417, 0.2533], ["O", "4e", 0.2463, 0.6968, 0.0606], ["O", "4e", 0.3789, 0.1999, 0.0601]], "relaxed_in": "r²SCAN", "starting_structure": "a guess, made by putting other elements into another crystal's structure, and relaxing or resizing it with learned potentials"}, "values": {"mean_charges_e": {"Y": 2.24, "Mg": 1.75, "Ir": 1.69, "O": -1.32}, "mean_basin_volumes_Å3": {"Y": 12.0, "Mg": 4.4, "Ir": 12.0, "O": 12.3}}, "ground_state": {"method": "r²SCAN", "program": "our DFT code", "energy_above_hull_meV_per_atom": 31, "magnetic_order": "antiferromagnetic"}, "notes_on_the_results": {"notes": ["The remaining notes are on the crystal's structure and ground state.", "Without a U, the gap in r²SCAN of a compound with moments on an open d shell can be several times too narrow."]}, "run_times": {"this_property": ["Our DFT code, r²SCAN single point with Bader charges (40 atoms, 96 k-points, spin-polarised): 46 s on 16 vCPUs (AMD EPYC)."]}}